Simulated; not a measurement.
{"material": "perovskite SrTiO₃ with 1 Ba for Sr in 8 formula units, stress-free", "wanted": "its energy against competing phases", "series": ["perovskite SrTiO₃ with n times 1 Ba for Sr, in the lowest arrangement found, stress-free: the share changes", "perovskite SrTiO₃ with n times 1 Ba for Sr, with its cations in a quasi-random order, stress-free: the share changes", "perovskite SrTiO₃ with 1 M for Sr in 8 formula units, stress-free: M changes"], "method": "Plane-wave PAW DFT in VASP 6.6.1 (a patched build, r10), at 0 K and without spin, in a neutral periodic cell, Sr₇BaTi₈O₂₄. It has a cutoff of 600 eV, mostly the GW potentials, a correction for Pulay stress, and 8 k-points, moved a quarter of a step off Γ. The learned potential PET-MAD searched for distortions from 34 shaken starts, and PBEsol relaxed its lowest minimum. Each functional relaxed the atoms and the lattice itself, and went on downhill wherever a vibration at Γ was unstable, alone or with a strain, whose stiffness was taken from the learned potential. So only distortions with this cell's period were tried. Each other phase has its own search and relaxations, in a cell and on a k-mesh of its own. HSE06's energies are for the r²SCAN+rVV10 structures, as PBEsol's on a fine k-mesh plus the hybrid's change from it on a coarse one.", "definitions": "A formula unit is that of the undoped host, SrTiO₃, with its share of any added or missing atoms. Energies have no zero-point or thermal part, and no surfaces. A cell's framework is the bonds of the cations on Ti's sites, up to 1.3 times each one's mean length. The cell counts as its phase while it keeps most of the ideal framework's bonds, gains few others, and keeps roughly its shape, so it may be tilted, distorted, or rebuilt around a dopant. Coordinations are Hoppe's effective ones. Other compounds of these elements, which weren't tried, may lie lower.", "known_errors": ["These energies have no check against measurements for such oxides.", "In four cases, finer k-meshes moved these energies by up to 1.5 meV per formula unit (6% of that difference), and HSE06's by up to 4 meV (1% of that one).", "A doped cell is one arrangement, and not an average over them. So the arrangement, and the cell's shape, can decide the sign of a change, and of a trend with the share.", "The learned potential slightly favours polar forms. Of the first 135 cells that were searched again from another seed, two ended lower, by 1 and 4 meV per formula unit. "], "a_formula_unit_could_split_into": {"perovskite SrTiO₃": 0.875, "perovskite BaTiO₃": 0.125}, "its energy over the compounds into which it could split, in meV per formula unit": {"r²SCAN+rVV10": 11.6, "PBEsol": 11.4, "LDA": 13.9, "HSE06": 10.4, "methods_agree_on_the_sign": "yes"}, "each_phase_in_r²SCAN+rVV10": {"perovskite": {"space_group": "R3m", "a_b_c_A": [3.911, 3.911, 3.911], "volume_per_formula_unit_A3": 59.82, "mean_bond_A_and_coordination": {"Sr": [2.758, 11.9], "Ba": [2.801, 12.0], "Ti": [1.95, 5.9]}, "framework's_bonds": {"ideal": 48, "lost": 0, "new": 0}, "largest_shift_from_an_ideal_site_A": 0.09, "HSE06_gap_eV": 3.47}, "perovskite SrTiO₃": {"space_group": "Cc", "a_b_c_A": [3.899, 3.899, 3.894], "volume_per_formula_unit_A3": 59.2, "mean_bond_A_and_coordination": {"Sr": [2.743, 11.7], "Ti": [1.949, 5.9]}, "framework's_bonds": {"ideal": 24, "lost": 0, "new": 0}, "largest_shift_from_an_ideal_site_A": 0.13, "HSE06_gap_eV": 3.49}, "perovskite BaTiO₃": {"space_group": "R3m", "a_b_c_A": [4.005, 4.005, 4.007], "volume_per_formula_unit_A3": 64.27, "mean_bond_A_and_coordination": {"Ba": [2.829, 11.9], "Ti": [1.952, 5.1]}, "framework's_bonds": {"ideal": 24, "lost": 0, "new": 0}, "largest_shift_from_an_ideal_site_A": 0.19, "HSE06_gap_eV": 3.87}}, "run_times": ["a search with the learned potential PET-MAD, 3 runs (20 to 40 atoms): 81 to 195 s each on 16 vCPUs (AMD EPYC).", "PBEsol relaxation in VASP, 2 runs (40 atoms): 456 to 1,145 s each on 32 vCPUs (AMD EPYC).", "PBEsol forces on displaced atoms in VASP, 5 runs (40 atoms): 1,690 to 2,338 s each on 32 vCPUs (AMD EPYC, Intel Xeon).", "r²SCAN+rVV10 relaxation in VASP, 2 runs (40 atoms): 1,223 to 1,833 s each on 32 vCPUs (AMD EPYC, Intel Xeon).", "PBEsol permittivity and Born charges by perturbation theory in VASP, 2 runs (40 atoms): 2,712 to 2,871 s each on 32 vCPUs (AMD EPYC, Intel Xeon).", "r²SCAN+rVV10 forces on displaced atoms in VASP, 2 runs (40 atoms): 1,025 to 1,099 s each on 32 vCPUs (AMD EPYC, Intel Xeon).", "r²SCAN+rVV10 relaxation under constant forces in VASP, 5 runs (40 atoms): 1,266 to 1,897 s each on 32 vCPUs (AMD EPYC).", "r²SCAN+rVV10 levels on a fine mesh in VASP (40 atoms): 632 s on 32 vCPUs (AMD EPYC).", "PBEsol relaxation under constant forces in VASP, 4 runs (40 atoms): 105 to 1,271 s each on 32 vCPUs (AMD EPYC, Intel Xeon).", "PBEsol levels on a fine mesh in VASP, 2 runs (40 atoms): 512 to 545 s each on 32 vCPUs (AMD EPYC).", "LDA relaxation in VASP, 3 runs (40 atoms): 340 to 1,221 s each on 32 vCPUs (AMD EPYC, Intel Xeon).", "LDA forces on displaced atoms in VASP, 5 runs (40 atoms): 363 to 1,709 s each on 32 vCPUs (AMD EPYC, Intel Xeon).", "LDA permittivity and Born charges by perturbation theory in VASP (40 atoms): 2,397 s on 32 vCPUs (Intel Xeon).", "LDA relaxation under constant forces in VASP, 2 runs (40 atoms): 443 to 620 s each on 32 vCPUs (AMD EPYC, Intel Xeon).", "LDA levels on a fine mesh in VASP (40 atoms): 768 s on 32 vCPUs (AMD EPYC).", "HSE06 single point in VASP, 3 runs (20 to 40 atoms): 371 to 926 s each on 32 vCPUs (AMD EPYC).", "dielectric-dependent hybrid single point in VASP (40 atoms): 1,137 s on 32 vCPUs (AMD EPYC).", "PBEsol relaxation in VASP, 6 runs (20 atoms): 125 to 316 s each on 16 vCPUs (AMD EPYC, Intel Xeon).", "PBEsol forces on displaced atoms in VASP, 4 runs (20 atoms): 767 to 1,289 s each on 16 vCPUs (AMD EPYC).", "r²SCAN+rVV10 relaxation in VASP, 3 runs (20 atoms): 293 to 1,237 s each on 16 vCPUs (AMD EPYC).", "PBEsol permittivity and Born charges by perturbation theory in VASP, 2 runs (20 atoms): 1,120 to 1,308 s each on 16 vCPUs (AMD EPYC, Intel Xeon).", "r²SCAN+rVV10 forces on displaced atoms in VASP, 5 runs (20 atoms): 593 to 859 s each on 16 vCPUs (AMD EPYC).", "LDA relaxation in VASP, 2 runs (20 atoms): 174 to 856 s each on 16 vCPUs (AMD EPYC, Intel Xeon).", "LDA forces on displaced atoms in VASP, 3 runs (20 atoms): 135 to 547 s each on 16 vCPUs (AMD EPYC).", "PBEsol levels on a fine mesh in VASP, 2 runs (20 atoms): 176 to 291 s each on 16 vCPUs (AMD EPYC)."]}